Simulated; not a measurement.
{"series": "Adsorption of the compounds MF4 on Ru(0001), with a quarter layer of O in hcp hollows (2×2)", "what_changes": "the central atom M", "about": "These values are gathered from the members' own records, and the series may have further members that aren't given here. A pair of members is compared in the methods that have both. The methods disagree on it if two put it in opposite orders, each by more than any stated margin, and it's otherwise too close to tell if one is within that margin. Signs are counted likewise. A percentage is null where the mean size is within the margin. Agreement between methods doesn't show that they're right.", "quantities": [{"quantity": "adsorption energy, in eV", "methods_and_checks": ["Plane-wave PAW DFT, with one adsorbate in a periodic slab's cell. A learned potential proposed the poses, r²SCAN+rVV10 relaxed the best, and the other functionals took its lowest structure, which they relaxed again on metals and left as it was elsewhere, so another form may be lower in them. Each value is for the lowest structure found in which the adsorbate stays whole, counted from the clean slab and the free adsorbate, and is negative for binding. A member that reacted in every start, or in effect in its lowest structure, is missing. Reactions weren't searched for and no barrier was calculated, so a member with no remark on a lower product may be only metastable too. Members can also differ in their cell, as each one's coverage shows, and unlike surfaces in their slab's thickness and in how fully they're ended."], "members": [{"member": "CF4", "note": "1.0 per nm²; F partly bonded to the surface's Ru at 2.69 Å; its class is unchecked against measurements", "r²SCAN+rVV10": -0.32, "rev-vdW-DF2": -0.19, "vdW-DF2": -0.21}, {"member": "SiF4", "note": "1.0 per nm²; F partly bonded to the surface's Ru at 2.52 Å; its class is unchecked against measurements", "r²SCAN+rVV10": -0.46, "rev-vdW-DF2": -0.28, "vdW-DF2": -0.3}, {"member": "SF4", "note": "1.0 per nm²; S bonded to the surface's Ru at 2.35 Å, with 1 Ru–O bond of the slab opened; the search also met a lower product of a reaction, at -1.92 eV in r²SCAN+rVV10; its class is unchecked against measurements", "r²SCAN+rVV10": -0.93, "rev-vdW-DF2": -0.7}, {"member": "TiF4", "note": "1.0 per nm²; Ti bonded to the surface's O at 1.87 Å, with 1 Ru–O bond of the slab opened; its class is unchecked against measurements", "r²SCAN+rVV10": -1.17, "rev-vdW-DF2": -0.72, "vdW-DF2": -0.59}, {"member": "HfF4", "note": "1.0 per nm²; Hf bonded to the surface's O at 2.17 Å; its class is unchecked against measurements", "r²SCAN+rVV10": -1.58, "rev-vdW-DF2": -1.1, "vdW-DF2": -1.05}], "agreement": {"margin": 0.05, "all methods": {"on_each_member's_sign": {"agree": 5, "disagree": 0}, "on_each_pair's_order": {"agree": 9, "disagree": 0, "too_close_to_tell": 1}}, "rev-vdW-DF2 against r²SCAN+rVV10": {"on_each_member's_sign": {"agree": 5, "disagree": 0}, "on_each_pair's_order": {"agree": 9, "disagree": 0, "too_close_to_tell": 1}, "mean_difference": 0.294, "mean_absolute_difference_as_percent_of_the_mean_size": 33.0, "mean_absolute_difference_in_changes_between_members_as_percent_of_their_mean_size": 30.0}, "vdW-DF2 against r²SCAN+rVV10": {"on_each_member's_sign": {"agree": 4, "disagree": 0}, "on_each_pair's_order": {"agree": 6, "disagree": 0}, "mean_difference": 0.345, "mean_absolute_difference_as_percent_of_the_mean_size": 39.1, "mean_absolute_difference_in_changes_between_members_as_percent_of_their_mean_size": 39.6}}}]}